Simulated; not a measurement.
{"property": "energy of slip along a plane", "host": "Re", "host_structure": "hcp", "slip": "slip by 1/3[-1 2 -1 0] on (1 0 -1 0)", "condition": "−2% of biaxial strain", "series": ["The slip by 1/3[-1 2 -1 0] on (1 0 -1 0) in hcp Re, by biaxial strain"], "definition": "It's the generalised stacking-fault energy: the excess over the perfect crystal, for each unit of area, as the crystal above a plane slips on that below. Its highest value is the unstable fault energy, and isn't a dislocation's Peierls barrier. On the straight path the atoms and the cell relax only along the normal. Its second half mirrors its first. No atom relaxes along the vector, and the plane keeps its smallest cell, so a lower route may exist. The strain lies in the fault's plane, and the crystal is free along the normal.", "method": "r²SCAN, with plane waves and PAW, in a leaning periodic cell of 18 atoms with no vacuum, and one slip plane in its 22 Å. The learned potential PET-MAD mapped 121 shifts, up to 1.0 Å to either side of the straight path, in the unstrained neutral crystal. It found no route over 4% lower, and r²SCAN's top fell by under 2% when it was shaken and freed sideways. The plane waves faded out smoothly about a cutoff of 420 eV, with Gaussian smearing of 0.2 eV, and energies are taken to zero width. It was relaxed on 17×11×2 k-points, and its energy is on 32×20×4. The DFT code's search for lower electronic states ran on each final structure, and included magnetic ones. PBEsol, RPBE and LDA repeated the highest points as single points on r²SCAN's structures, at 330, 330 and 330 eV. The structures were scaled by 0.997 for PBEsol, 1.009 for RPBE and 0.992 for LDA, which brings the pure host to that functional's own volume. There is no spin–orbit coupling, and no vibration or temperature. Neighbours are listed out to 3.34 Å, or to 1.22 times the nearest one's distance if that is more.", "known_errors": "The energy of slip hasn't been checked against measurements. Cells half as long again moved six curves' tops by 0.3% on average. A search on a wider grid, with about four times the points, found no lower unbroken path for any of 20 curves drawn at random. The effect of strain or of carriers hasn't been checked against measurements.", "geometry_r2SCAN": {"vector_in_the_printed_cells_ang": [-2.704, 0.0, 0.0], "its_length_ang": 2.704, "gap_between_the_atomic_planes_ang": 1.588}, "straight_path": {"highest_energy_mJ_per_m2": {"r2SCAN": 717, "PBEsol": 789, "RPBE": 710, "LDA": 809}, "agreement": "The methods agree on the sign. They span 99, or 13% of their mean size.", "its_share_of_the_vector": 0.32, "steepest_slope_r2SCAN_GPa": 14.61, "curve_r2SCAN": {"share_of_the_vector": [0.1, 0.2, 0.3, 0.32, 0.4, 0.5], "energy_mJ_per_m2": [211, 581, 715, 717, 692, 676], "restoring_stress_GPa": [13.18, 11.07, 1.15, 0.11, -1.38, 0.0], "expansion_along_the_normal_ang": [0.03, 0.1, 0.15, 0.16, 0.18, 0.2], "shortest_distance_across_the_plane_ang": ["Re–Re 2.69", "Re–Re 2.65", "Re–Re 2.63", "Re–Re 2.63", "Re–Re 2.61", "Re–Re 2.61"]}, "at_the_highest_point_r2SCAN": {"on_the_coarser_mesh_mJ_per_m2": 722, "nearest_inequivalent_atoms": [{"element": "Re", "height_ang": -4.16, "neighbours_ang": "2 Re at 2.689, 2 Re at 2.704, 4 Re at 2.714, 2 Re at 2.745, 2 Re at 2.773", "bader_charge_e": 0.01}, {"element": "Re", "height_ang": -3.29, "neighbours_ang": "2 Re at 2.660, 2 Re at 2.704, 4 Re at 2.714, 2 Re at 2.789, 2 Re at 2.825", "bader_charge_e": 0.01}, {"element": "Re", "height_ang": -1.77, "neighbours_ang": "1 Re at 2.628, 2 Re at 2.660, 2 Re at 2.704, 6 Re at 2.745", "bader_charge_e": -0.01}, {"element": "Re", "height_ang": -0.81, "neighbours_ang": "1 Re at 2.628, 2 Re at 2.704, 4 Re at 2.745, 2 Re at 2.825, 2 Re at 2.854, 2 Re at 3.282", "bader_charge_e": -0.02}], "cell_ang": [[2.704, 0.0, 0.0], [0.0, 4.372, 0.0], [0.487, 0.0, 22.05]], "atoms_ang": ["Re 2.704 3.279 0.707", "Re 1.352 1.093 1.558", "Re 1.352 3.279 3.140", "Re 2.704 1.093 3.996", "Re 2.704 3.279 5.561", "Re 1.352 1.093 6.435", "Re 1.352 3.279 7.950", "Re 2.704 1.093 8.915", "Re 1.838 3.279 10.533", "Re 0.487 1.093 11.498", "Re 0.487 3.279 13.013", "Re 1.838 1.093 13.887", "Re 1.838 3.279 15.452", "Re 0.487 1.093 16.308", "Re 0.487 3.279 17.890", "Re 1.838 1.093 18.741", "Re 1.838 3.279 20.324", "Re 0.487 1.093 21.174"]}}, "perfect_crystal_r2SCAN": {"space_group": "P6_3/mmc (194)", "unstrained_cell_to_which_the_indices_refer": {"a_ang": 2.759, "b_ang": 2.759, "c_ang": 4.461, "alpha": 90.0, "beta": 90.0, "gamma": 120.0}, "bulk_modulus_at_fixed_shape_and_sites_GPa": 387, "stress_xx_yy_zz_GPa_tension_positive": [-13.5, -15.1, 0.0], "atoms": [{"element": "Re", "neighbours_ang": "8 Re at 2.704, 4 Re at 2.783", "bader_charge_e": 0.0}]}, "run_times": ["r²SCAN relaxation of the perfect crystal, in the DFT code (2 atoms): 23 s on 8 vCPUs (AMD EPYC).", "a search of paths of slip on the learned potential PET-MAD (10 atoms): 23 s on 16 vCPUs (AMD EPYC).", "r²SCAN single points of the perfect crystal, in the DFT code (18 atoms): 694 s on 8 vCPUs (Intel Xeon).", "r²SCAN relaxations and single points along a slip, in the DFT code, 2 runs (18 atoms): 516 to 2,257 s each on 16 vCPUs (Intel Xeon 6975P-C).", "r²SCAN relaxations and single points along a slip, in the DFT code, in which at least one calculation stopped for want of memory (18 atoms): 1,121 s on 16 vCPUs (AMD EPYC 9755).", "PBEsol search for the perfect crystal's volume, in the DFT code (2 atoms): 11 s on 8 vCPUs (AMD EPYC).", "PBEsol single points on r²SCAN's structures, in the DFT code (18 atoms): 305 s on 16 vCPUs (Intel Xeon 6975P-C).", "RPBE search for the perfect crystal's volume, in the DFT code (2 atoms): 14 s on 8 vCPUs (AMD EPYC).", "RPBE single points on r²SCAN's structures, in the DFT code (18 atoms): 339 s on 16 vCPUs (AMD EPYC 9755).", "LDA search for the perfect crystal's volume, in the DFT code (2 atoms): 24 s on 8 vCPUs (Intel Xeon).", "LDA single points on r²SCAN's structures, in the DFT code (18 atoms): 443 s on 16 vCPUs (Intel Xeon 6975P-C)."]}